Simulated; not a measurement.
{"material": "Ia-3 La₂O₃(110) on Fm-3m BaS(100)", "family": "junctions of semiconductors and insulators", "design": {"substrate": "BaS", "film": "La2O3 Ia-3", "fit": 1}, "method": "One abrupt interface between two stoichiometric slabs in vacuum, at 0 K, with the film strained to the substrate. Indices are on the axes of each space group's standard setting. Each crystal was relaxed beforehand in r²SCAN+rVV10 in VASP. The learned potential PET-MAD ranked its faces and endings, and with D3 chose the arrangement, and but for magnetic metals and some other magnets set the film's thinning and inner displacements and each slab's far face, which DFT holds as they are. r²SCAN+rVV10 in our DFT code (PAW, 480 eV, dipole correction) relaxed up to 6 Å on each side of the interface, and the same atoms of each slab alone, for up to three pairs of endings. The values are those of the pair with the highest work of separation less the cost of its two cuts, which is the potential's less what the bare slabs gain in DFT. Band edges are those of the unstrained bulk crystals in HSE06, plus any spin–orbit shift from r²SCAN in VASP, lined up by the atoms' potentials in each slab's middle, and followed to the interface along any field there.", "check_against_measurements": {"summary": "The valence offsets were compared with published measurements on 103 pairs, whatever face was measured, and the conduction offsets on 40, many of them derived from measured gaps. They were 0.91 and 0.93 eV off (root mean square). Half of the valence offsets were within 0.38 eV, but 19 missed by over 1 eV, and the worst by 3.9 eV. Sorted afterwards, those with a face that is said to be made neutral by a partly filled plane, or with a warning of a field, did no better than predicting no change, and those with a gap of over 6 eV were about 1.2 eV off. The work and the dipole are unchecked. About a fifth of the library was added after this comparison: most of its magnets, ordered alloys and semimetals, every crystal of over 24 atoms, and those with Pr, Nd or a noble gas.", "properties": {"valence offset": {"bar": "missed, with a mean error in a change of 0.92 eV, against a bar of 0.35 and 1.76 for predicting no change", "least_change_taken_as_resolved": "0.95 eV"}, "conduction offset": {"bar": "missed, with a mean error in a change of 0.70 eV, against a bar of 0.35 and 1.42 for predicting no change", "least_change_taken_as_resolved": "0.95 eV"}}}, "known_limit": "Our DFT code often warns that a k-mesh, which is shifted off Γ, lacks the crystal's symmetry. For 107 bulk crystals with that warning, the HSE06 gaps were within 0.1 eV of VASP's. Its effect on the slabs is untested.", "warnings": ["Only those faces of La₂O₃ that have small cells were tried, so it may have one of lower energy.", "Nothing tests how far the two crystals would react in time, or whether this interface could be grown. Other faces, endings or oxygen contents can give very different values."], "substrate": {"formula": "BaS", "space_group": "Fm-3m", "lattice_lengths_A": [6.388, 6.388, 6.388], "face": "(100)", "cells_in_the_ending": 1, "outer_planes_before_relaxing": "BaS, BaS at 3.2 Å", "on_the_relaxed_bare_face": "each element's outermost atom lies at a depth of 0.0 Å for Ba and 0.0 Å for S", "hse06_gap_eV": 3.07, "r2scan_rvv10_gap_without_spin_orbit_coupling_eV": 2.5, "spin_orbit_coupling_included": true, "bare_ionisation_energy_eV": 4.93, "bare_electron_affinity_eV": 1.86}, "film": {"formula": "La2O3", "space_group": "Ia-3", "lattice_lengths_A": [11.335, 11.335, 11.335], "face": "(110)", "cells_in_the_ending": 1, "outer_planes_before_relaxing": "La₃O₄, LaO₂ at 0.4 Å, LaO₃ at 2.0 Å, La₃O₃ at 2.4 Å", "on_the_relaxed_bare_face": "each element's outermost atom lies at a depth of 0.0 Å for La and 0.0 Å for O", "note": "The lattice lengths are the unstrained crystal's, and the bare levels the strained film's.", "hse06_gap_eV": 4.91, "r2scan_rvv10_gap_without_spin_orbit_coupling_eV": 3.78, "spin_orbit_coupling_included": true, "bare_ionisation_energy_eV": 5.09, "bare_electron_affinity_eV": 0.18}, "fit": "2 cells of La₂O₃(110) on 9 of BaS(100), with [1-1-1] along [01-3], in 183.6 Å² and 308 atoms; the film is strained by +3.5% and −2.4% in the plane and −0.5% along its normal", "values": {"valence_offset_eV": -0.92, "conduction_offset_eV": 0.93, "work_of_separation_J_per_m2": 0.63, "shortest_distance_across_A": 2.64, "interface_dipole_eV": -0.75, "alignment": "straddling (type I), with the lower conduction edge in BaS and the higher valence edge in BaS"}, "standard_errors": {"work_of_separation_J_per_m2": 0.01, "valence_offset_eV": 0.08, "conduction_offset_eV": 0.08, "interface_dipole_eV": 0.02}, "definitions": {"valence_offset_eV": "The film's valence edge less the substrate's.", "conduction_offset_eV": "The film's conduction edge less the substrate's.", "work_of_separation_J_per_m2": "The energy to part the interface into two relaxed slabs, with the film still strained.", "shortest_distance_across_A": "The shortest distance between an atom of the substrate and one of the film.", "interface_dipole_eV": "How far joining raises the film's levels against the substrate's, from where a common vacuum level puts them.", "standard_errors": "Rough allowances for tied endings, a field in a slab, charge in r²SCAN's bands or a semimetal's gap on the k-mesh. They aren't statistical, and leave out the method's own error."}, "search": ["the learned potential PET-MAD, with D3's dispersion, relaxed 32 placings of 2 pairs of endings, and has a work of separation of 0.66 J/m² for this one", "BaS ends, before relaxing and in one cell of its face, in BaS, BaS at 3.2 Å", "La₂O₃ ends, before relaxing and in one cell of its face, in La₃O₄, LaO₂ at 0.4 Å, LaO₃ at 2.0 Å, La₃O₃ at 2.4 Å"], "other_endings": ["in the same DFT with La₂O₃ ending in LaO₃, La₃O₃ at 0.4 Å, La₃O₄ at 2.2 Å, LaO₂ at 2.5 Å, which ranks 0.01 J/m² behind: valence offset −1.09 eV, conduction offset +0.76 eV, dipole −0.79 eV and work of separation 0.61 J/m², with a bare ionisation energy of 5.22 eV for La₂O₃ and O–Ba nearest across (its joined cell's furthest atom, of La, moved 0.82 Å)", "another pair of endings ties with the first, in this ranking or in the potential's alone, so its values could have come first"], "bonding": "shortest distance across 2.64 Å (O–Ba, the film's atom first); contacts within 1.17 times their covalent radii and 0.7 Å of both atoms' shortest: O–Ba 4.4 per nm² at 2.64–2.87 Å, La–S 4.9 per nm² at 2.83–3.61 Å, La–Ba 1.6 per nm² at 3.38–3.55 Å", "structure": {"cell_A": [[4.517, 9.034, 0.0], [-18.068, 4.517, 0.0], [0.0, 0.0, 50.4]], "symbols": "Ba S Ba S Ba S Ba S Ba S Ba S Ba S Ba S Ba S Ba S Ba S Ba S Ba S Ba S Ba S Ba S Ba S Ba S Ba S Ba S Ba S Ba S Ba S Ba S Ba S Ba S Ba S Ba S Ba S Ba S Ba S Ba S Ba S Ba S Ba S Ba S Ba S Ba S Ba S Ba S Ba S Ba S Ba S Ba S Ba S Ba S Ba S Ba S Ba S Ba S Ba S Ba S Ba S Ba S O La O O La La O O La O La O O O La La O O O La O La O O La La O O La O La O O O La La O O O La O La O O La La O O La O La O O O La La O O O La O La O O La La O O La O La O O O La La O O O La O La O O La La O O La O La O O O La La O O O La O La O O La La O O La O La O O O La La O O O La O La O O La La O O La O La O O O La La O O O La O La O O La La O O La O La O O O La La O O O La O La O O La La O O La O La O O O La La O O O La O La O O La La O O La O La O O O La La O O O La", "substrate_atoms": 108, "positions_from_the_learned_potential_A": [[-11.29, 6.78, 6.85], [-13.55, 4.52, 6.86], [-13.55, 4.52, 9.99], [-11.29, 6.78, 9.99], [-11.29, 6.78, 13.2], [-13.55, 4.52, 13.2], [-13.55, 4.52, 16.4], [-11.29, 6.78, 16.4], [-11.25, 6.87, 19.55], [-13.5, 4.59, 19.64], [-13.21, 4.64, 22.97], [-11.07, 7.01, 22.64], [-11.29, 11.29, 6.85], [-13.55, 9.04, 6.86], [-13.55, 9.04, 9.99], [-11.29, 11.3, 9.99], [-11.29, 11.29, 13.2], [-13.55, 9.03, 13.2], [-13.55, 9.03, 16.4], [-11.29, 11.29, 16.4], [-11.28, 11.35, 19.64], [-13.54, 9.03, 19.65], [-13.45, 8.98, 22.89], [-11.14, 11.32, 22.77], [-6.77, 6.78, 6.85], [-9.03, 4.52, 6.86], [-9.03, 4.52, 9.99], [-6.77, 6.78, 9.99], [-6.78, 6.78, 13.2], [-9.03, 4.52, 13.2], [-9.03, 4.52, 16.4], [-6.78, 6.78, 16.4], [-6.78, 6.89, 19.51], [-8.93, 4.61, 19.55], [-8.77, 4.87, 22.71], [-6.55, 7.03, 22.72], [-6.77, 11.29, 6.85], [-9.03, 9.04, 6.86], [-9.03, 9.04, 9.99], [-6.77, 11.3, 9.99], [-6.78, 11.29, 13.2], [-9.03, 9.03, 13.2], [-9.03, 9.03, 16.4], [-6.78, 11.29, 16.4], [-6.76, 11.45, 19.53], [-8.96, 9.14, 19.59], [-8.7, 9.26, 22.86], [-6.5, 11.65, 22.6], [-2.26, 6.78, 6.85], [-4.51, 4.52, 6.86], [-4.51, 4.52, 9.99], [-2.26, 6.78, 9.99], [-2.26, 6.78, 13.2], [-4.52, 4.52, 13.2], [-4.52, 4.52, 16.4], [-2.26, 6.78, 16.4], [-2.26, 6.69, 19.55], [-4.52, 4.51, 19.48], [-4.78, 4.46, 22.41], [-2.68, 6.55, 23.4], [-6.77, 2.26, 6.85], [-4.51, 9.04, 6.86], [-4.51, 9.04, 9.99], [-6.77, 2.26, 9.99], [-6.78, 2.26, 13.2], [-4.52, 9.03, 13.2], [-4.52, 9.03, 16.4], [-6.78, 2.26, 16.4], [-6.77, 2.25, 19.54], [-4.46, 9.05, 19.5], [-4.55, 9.35, 22.47], [-6.87, 2.28, 22.8], [-15.81, 6.78, 6.85], [-18.07, 4.52, 6.86], [-18.06, 4.52, 9.99], [-15.81, 6.78, 9.99], [-15.81, 6.78, 13.2], [0.0, 0.0, 13.2], [0.0, 0.0, 16.4], [-15.81, 6.78, 16.4], [-15.83, 6.72, 19.67], [4.47, 8.99, 19.7], [4.29, 8.77, 23.34], [-15.75, 6.63, 22.83], [2.26, 6.78, 6.85], [0.0, 4.52, 6.86], [0.0, 4.52, 9.99], [2.26, 6.78, 9.99], [2.26, 6.78, 13.2], [0.0, 4.52, 13.2], [0.0, 4.52, 16.4], [2.26, 6.78, 16.4], [2.25, 6.69, 19.66], [-0.09, 4.44, 19.73], [-0.11, 4.19, 23.04], [2.14, 6.47, 22.79], [-2.26, 2.26, 6.85], [0.0, 9.04, 6.86], [0.0, 9.04, 9.99], [-2.26, 2.26, 9.99], [-2.26, 2.26, 13.2], [0.0, 9.03, 13.2], [0.0, 9.03, 16.4], [-2.26, 2.26, 16.4], [-2.28, 2.11, 19.69], [-0.09, 8.93, 19.66], [-0.35, 8.65, 22.88], [-2.66, 2.1, 22.96], [0.25, 5.53, 43.55], [-6.41, 1.79, 43.52], [-0.15, 9.29, 43.49], [0.25, 1.49, 43.35], [-1.34, 7.19, 43.22], [-13.83, 12.84, 43.28], [-14.42, 10.55, 43.34], [-2.62, 5.22, 42.91], [-0.84, 3.56, 43.09], [-3.06, 9.01, 42.92], [1.77, 5.91, 41.8], [-12.33, 12.87, 41.61], [-5.38, 2.38, 41.56], [2.79, 8.25, 41.57], [0.84, 9.64, 41.4], [-16.13, 6.21, 41.5], [-2.25, 2.61, 41.31], [-0.15, 7.32, 41.24], [0.68, 3.72, 41.28], [-3.92, 4.38, 41.18], [-14.47, 6.68, 39.71], [-13.84, 12.59, 39.6], [2.94, 5.89, 39.64], [-2.34, 5.13, 39.51], [-0.85, 3.21, 39.41], [-6.54, 2.07, 39.42], [0.63, 1.28, 39.33], [-0.18, 9.58, 39.21], [-1.44, 7.37, 39.21], [-5.36, 4.26, 39.12], [-15.84, 6.57, 37.67], [-2.43, 2.69, 37.62], [3.01, 8.14, 37.57], [0.51, 3.85, 37.51], [1.99, 5.84, 37.42], [-3.67, 4.75, 37.46], [0.06, 7.2, 37.36], [-14.42, 8.52, 37.28], [-3.0, 7.07, 37.29], [1.1, 9.52, 37.21], [-12.12, 11.16, 35.75], [-0.86, 2.97, 35.69], [-17.07, 5.86, 35.68], [-0.57, 9.49, 35.5], [-13.86, 12.81, 35.45], [-1.44, 7.16, 35.45], [-2.3, 4.84, 35.39], [2.9, 6.2, 35.21], [-13.3, 9.09, 35.2], [-2.05, 0.9, 35.14], [-3.97, 4.8, 33.69], [0.13, 7.25, 33.6], [0.25, 3.53, 33.62], [-2.93, 7.12, 33.53], [-16.16, 6.22, 33.47], [0.8, 9.58, 33.44], [-14.68, 8.21, 33.39], [-12.66, 12.96, 33.32], [-4.97, 2.6, 33.27], [1.67, 5.49, 33.23], [-2.04, 1.04, 31.76], [-1.44, 6.96, 31.68], [-2.71, 4.74, 31.65], [-14.79, 10.77, 31.58], [-6.52, 2.08, 31.46], [-0.87, 3.21, 31.46], [-0.51, 9.2, 31.34], [-17.1, 6.19, 31.26], [4.21, 8.5, 31.24], [0.29, 5.38, 31.16], [-3.42, 1.02, 29.75], [-14.86, 8.37, 29.64], [-2.69, 7.09, 29.62], [-5.15, 2.77, 29.57], [-3.67, 4.77, 29.46], [2.02, 5.99, 29.5], [-12.31, 12.84, 29.45], [-1.98, 2.96, 29.38], [2.7, 8.31, 29.31], [-15.75, 6.11, 29.37], [0.45, 5.87, 27.76], [-6.52, 1.88, 27.7], [-0.14, 9.31, 27.87], [0.71, 1.66, 27.66], [-1.38, 7.33, 27.37], [-13.76, 12.91, 27.48], [-14.59, 10.6, 27.47], [-2.5, 5.21, 27.36], [-0.61, 3.65, 27.51], [-3.28, 8.79, 27.1], [1.76, 6.26, 25.75], [-12.18, 13.1, 25.59], [-4.99, 2.63, 26.09], [2.89, 8.4, 25.64], [-3.43, 0.86, 25.89], [-16.1, 6.38, 25.67], [-2.03, 2.67, 26.14], [0.01, 7.78, 25.39], [0.92, 3.95, 25.48], [-3.61, 4.34, 25.58], [-11.04, 3.27, 43.55], [-13.18, 8.56, 43.52], [-11.44, 7.03, 43.49], [-6.53, 8.27, 43.35], [-12.64, 4.93, 43.22], [-7.05, 6.07, 43.28], [-7.64, 3.77, 43.34], [-9.4, 11.99, 42.91], [-7.61, 10.34, 43.09], [-14.35, 6.75, 42.92], [-9.52, 3.65, 41.8], [-5.56, 6.1, 41.61], [-12.16, 9.15, 41.56], [-8.51, 5.99, 41.57], [-10.46, 7.38, 41.4], [-4.84, 8.47, 41.5], [-9.03, 9.38, 41.31], [-11.44, 5.06, 41.24], [-6.09, 10.5, 41.28], [-10.69, 11.16, 41.18], [-3.18, 8.93, 39.71], [-7.07, 5.82, 39.6], [-8.35, 3.63, 39.64], [-9.12, 11.91, 39.51], [-7.63, 9.98, 39.41], [-13.31, 8.84, 39.42], [-6.14, 8.05, 39.33], [-11.47, 7.32, 39.21], [-12.73, 5.11, 39.21], [-12.14, 11.04, 39.12], [-4.55, 8.83, 37.67], [-9.2, 9.47, 37.62], [-8.28, 5.88, 37.57], [-6.26, 10.62, 37.51], [-9.3, 3.58, 37.42], [-10.45, 11.53, 37.46], [-11.23, 4.94, 37.36], [-3.13, 10.78, 37.28], [-14.3, 4.82, 37.29], [-10.19, 7.26, 37.21], [-5.34, 4.39, 35.75], [-7.64, 9.75, 35.69], [-5.77, 8.12, 35.68], [-11.87, 7.23, 35.5], [-7.08, 6.03, 35.45], [-12.73, 4.91, 35.45], [-9.08, 11.62, 35.39], [-8.39, 3.94, 35.21], [-6.53, 2.32, 35.2], [-8.83, 7.68, 35.14], [-10.75, 11.58, 33.69], [-11.16, 4.99, 33.6], [-6.52, 10.31, 33.62], [-14.22, 4.86, 33.53], [-4.86, 8.48, 33.47], [-10.49, 7.32, 33.44], [-3.39, 10.47, 33.39], [-5.88, 6.19, 33.32], [-11.74, 9.37, 33.27], [-9.62, 3.23, 33.23], [-8.81, 7.81, 31.76], [-12.73, 4.7, 31.68], [-9.48, 11.52, 31.65], [-8.01, 4.0, 31.58], [-13.3, 8.86, 31.46], [-7.65, 9.98, 31.46], [-11.81, 6.94, 31.34], [-5.81, 8.45, 31.26], [-7.08, 6.24, 31.24], [-11.0, 3.12, 31.16], [-10.18, 7.65, 29.67], [-3.57, 10.57, 29.66], [-13.91, 4.68, 29.62], [-11.9, 9.45, 29.51], [-10.43, 11.41, 29.48], [-9.35, 3.55, 29.48], [-5.63, 6.06, 29.42], [-8.76, 9.6, 29.28], [-8.69, 5.86, 29.27], [-4.61, 8.35, 29.23], [-11.07, 3.07, 27.71], [-13.32, 8.6, 27.71], [-11.48, 6.9, 27.73], [-6.38, 8.11, 27.46], [-12.8, 4.76, 27.48], [-7.25, 5.78, 27.3], [-8.14, 3.54, 27.36], [-9.63, 11.71, 27.23], [-7.77, 9.99, 27.07], [-14.44, 6.53, 27.19], [-9.92, 3.35, 25.71], [-5.3, 5.82, 26.05], [-12.44, 9.07, 25.51], [-8.93, 5.6, 25.46], [-10.68, 7.1, 25.52], [-4.92, 8.05, 25.63], [-9.38, 9.22, 25.46], [-11.85, 4.85, 25.36], [-5.92, 10.09, 25.43], [-11.08, 10.96, 25.54]], "relaxed_positions_A": [[-11.29, 6.78, 6.85], [-13.55, 4.52, 6.86], [-13.55, 4.52, 9.99], [-11.29, 6.78, 9.99], [-11.29, 6.78, 13.2], [-13.55, 4.52, 13.2], [-13.55, 4.52, 16.4], [-11.29, 6.78, 16.4], [-11.25, 6.87, 19.55], [-13.5, 4.59, 19.63], [-13.2, 4.66, 23.0], [-11.07, 7.01, 22.62], [-11.29, 11.29, 6.85], [-13.55, 9.04, 6.86], [-13.55, 9.04, 9.99], [-11.29, 11.3, 9.99], [-11.29, 11.29, 13.2], [-13.55, 9.03, 13.2], [-13.55, 9.03, 16.4], [-11.29, 11.29, 16.4], [-11.27, 11.35, 19.65], [-13.54, 9.04, 19.65], [-13.45, 8.98, 22.9], [-11.12, 11.33, 22.76], [-6.77, 6.78, 6.85], [-9.03, 4.52, 6.86], [-9.03, 4.52, 9.99], [-6.77, 6.78, 9.99], [-6.78, 6.78, 13.2], [-9.03, 4.52, 13.2], [-9.03, 4.52, 16.4], [-6.78, 6.78, 16.4], [-6.79, 6.89, 19.51], [-8.93, 4.61, 19.55], [-8.78, 4.88, 22.73], [-6.56, 7.02, 22.65], [-6.77, 11.29, 6.85], [-9.03, 9.04, 6.86], [-9.03, 9.04, 9.99], [-6.77, 11.3, 9.99], [-6.78, 11.29, 13.2], [-9.03, 9.03, 13.2], [-9.03, 9.03, 16.4], [-6.78, 11.29, 16.4], [-6.77, 11.45, 19.53], [-8.96, 9.14, 19.59], [-8.67, 9.28, 22.91], [-6.49, 11.67, 22.59], [-2.26, 6.78, 6.85], [-4.51, 4.52, 6.86], [-4.51, 4.52, 9.99], [-2.26, 6.78, 9.99], [-2.26, 6.78, 13.2], [-4.52, 4.52, 13.2], [-4.52, 4.52, 16.4], [-2.26, 6.78, 16.4], [-2.27, 6.69, 19.57], [-4.53, 4.5, 19.48], [-4.78, 4.46, 22.41], [-2.67, 6.54, 23.29], [-6.77, 2.26, 6.85], [-4.51, 9.04, 6.86], [-4.51, 9.04, 9.99], [-6.77, 2.26, 9.99], [-6.78, 2.26, 13.2], [-4.52, 9.03, 13.2], [-4.52, 9.03, 16.4], [-6.78, 2.26, 16.4], [-6.77, 2.25, 19.53], [-4.47, 9.06, 19.5], [-4.56, 9.33, 22.48], [-6.86, 2.26, 22.77], [-15.81, 6.78, 6.85], [-18.07, 4.52, 6.86], [-18.06, 4.52, 9.99], [-15.81, 6.78, 9.99], [-15.81, 6.78, 13.2], [0.0, 0.0, 13.2], [0.0, 0.0, 16.4], [-15.81, 6.78, 16.4], [-15.83, 6.73, 19.67], [4.47, 8.99, 19.68], [4.28, 8.76, 23.39], [-15.73, 6.63, 22.8], [2.26, 6.78, 6.85], [0.0, 4.52, 6.86], [0.0, 4.52, 9.99], [2.26, 6.78, 9.99], [2.26, 6.78, 13.2], [0.0, 4.52, 13.2], [0.0, 4.52, 16.4], [2.26, 6.78, 16.4], [2.25, 6.69, 19.65], [-0.09, 4.44, 19.72], [-0.14, 4.17, 23.08], [2.15, 6.46, 22.79], [-2.26, 2.26, 6.85], [0.0, 9.04, 6.86], [0.0, 9.04, 9.99], [-2.26, 2.26, 9.99], [-2.26, 2.26, 13.2], [0.0, 9.03, 13.2], [0.0, 9.03, 16.4], [-2.26, 2.26, 16.4], [-2.28, 2.11, 19.69], [-0.08, 8.92, 19.64], [-0.33, 8.62, 22.86], [-2.67, 2.07, 22.91], [0.25, 5.53, 43.59], [-6.4, 1.78, 43.57], [-0.15, 9.28, 43.53], [0.25, 1.48, 43.39], [-1.34, 7.18, 43.27], [-13.83, 12.84, 43.33], [-14.42, 10.54, 43.39], [-2.62, 5.21, 42.96], [-0.84, 3.56, 43.14], [-3.06, 9.0, 42.97], [1.77, 5.9, 41.85], [-12.33, 12.86, 41.66], [-5.38, 2.37, 41.61], [2.79, 8.25, 41.62], [0.84, 9.63, 41.45], [-16.13, 6.2, 41.55], [-2.25, 2.6, 41.36], [-0.14, 7.31, 41.29], [0.68, 3.72, 41.32], [-3.91, 4.38, 41.23], [-14.47, 6.67, 39.76], [-13.84, 12.59, 39.65], [2.94, 5.88, 39.69], [-2.34, 5.13, 39.56], [-0.85, 3.2, 39.46], [-6.53, 2.06, 39.47], [0.63, 1.27, 39.38], [-0.18, 9.58, 39.26], [-1.43, 7.36, 39.25], [-5.36, 4.26, 39.17], [-15.84, 6.57, 37.72], [-2.42, 2.69, 37.67], [3.01, 8.13, 37.62], [0.52, 3.84, 37.55], [1.99, 5.83, 37.47], [-3.67, 4.74, 37.51], [0.06, 7.19, 37.41], [-14.42, 8.52, 37.32], [-3.0, 7.07, 37.34], [1.1, 9.51, 37.26], [-12.12, 11.16, 35.8], [-0.86, 2.97, 35.74], [-17.07, 5.86, 35.73], [-0.57, 9.48, 35.55], [-13.86, 12.8, 35.5], [-1.43, 7.16, 35.5], [-2.3, 4.83, 35.44], [2.9, 6.19, 35.26], [-13.3, 9.08, 35.25], [-2.05, 0.9, 35.19], [-3.97, 4.8, 33.73], [0.13, 7.24, 33.65], [0.25, 3.53, 33.67], [-2.93, 7.11, 33.58], [-16.15, 6.22, 33.52], [0.8, 9.57, 33.48], [-14.68, 8.21, 33.44], [-12.66, 12.96, 33.37], [-4.96, 2.59, 33.32], [1.68, 5.48, 33.28], [-2.04, 1.03, 31.81], [-1.44, 6.95, 31.73], [-2.7, 4.74, 31.7], [-14.79, 10.77, 31.63], [-6.52, 2.07, 31.51], [-0.87, 3.2, 31.51], [-0.51, 9.19, 31.38], [-17.1, 6.18, 31.31], [4.22, 8.49, 31.29], [0.3, 5.37, 31.21], [-3.42, 1.01, 29.78], [-14.86, 8.36, 29.68], [-2.68, 7.08, 29.65], [-5.15, 2.76, 29.61], [-3.66, 4.75, 29.49], [2.03, 5.97, 29.53], [-12.31, 12.84, 29.48], [-1.96, 2.95, 29.41], [2.69, 8.28, 29.36], [-15.77, 6.1, 29.38], [0.45, 5.84, 27.78], [-6.51, 1.88, 27.75], [-0.13, 9.32, 27.88], [0.69, 1.65, 27.67], [-1.37, 7.33, 27.41], [-13.78, 12.91, 27.52], [-14.58, 10.59, 27.48], [-2.51, 5.2, 27.37], [-0.63, 3.64, 27.5], [-3.26, 8.8, 27.13], [1.75, 6.25, 25.77], [-12.21, 13.08, 25.61], [-4.98, 2.67, 26.15], [2.86, 8.4, 25.67], [-3.46, 0.86, 25.86], [-16.12, 6.35, 25.68], [-2.04, 2.68, 26.08], [-0.01, 7.75, 25.4], [0.92, 3.93, 25.49], [-3.62, 4.36, 25.58], [-11.04, 3.27, 43.59], [-13.18, 8.56, 43.57], [-11.44, 7.02, 43.53], [-6.53, 8.26, 43.39], [-12.63, 4.92, 43.27], [-7.05, 6.06, 43.33], [-7.64, 3.76, 43.39], [-9.4, 11.99, 42.96], [-7.61, 10.33, 43.14], [-14.35, 6.74, 42.97], [-9.52, 3.64, 41.85], [-5.55, 6.09, 41.66], [-12.16, 9.15, 41.61], [-8.5, 5.99, 41.62], [-10.46, 7.37, 41.45], [-4.84, 8.46, 41.55], [-9.03, 9.38, 41.36], [-11.44, 5.05, 41.29], [-6.09, 10.49, 41.32], [-10.69, 11.15, 41.23], [-3.18, 8.93, 39.76], [-7.06, 5.81, 39.65], [-8.35, 3.62, 39.69], [-9.12, 11.9, 39.56], [-7.63, 9.98, 39.46], [-13.31, 8.84, 39.47], [-6.14, 8.05, 39.38], [-11.47, 7.32, 39.26], [-12.73, 5.11, 39.25], [-12.14, 11.03, 39.17], [-4.55, 8.83, 37.72], [-9.2, 9.46, 37.67], [-8.28, 5.87, 37.62], [-6.26, 10.62, 37.55], [-9.3, 3.57, 37.47], [-10.44, 11.52, 37.51], [-11.23, 4.94, 37.41], [-3.12, 10.78, 37.32], [-14.29, 4.81, 37.34], [-10.19, 7.25, 37.26], [-5.34, 4.38, 35.8], [-7.64, 9.74, 35.74], [-5.77, 8.11, 35.73], [-11.86, 7.22, 35.55], [-7.08, 6.03, 35.5], [-12.73, 4.9, 35.5], [-9.07, 11.61, 35.44], [-8.39, 3.93, 35.26], [-6.53, 2.31, 35.25], [-8.82, 7.67, 35.19], [-10.75, 11.57, 33.73], [-11.16, 4.98, 33.65], [-6.52, 10.3, 33.67], [-14.22, 4.85, 33.58], [-4.86, 8.48, 33.52], [-10.49, 7.31, 33.48], [-3.39, 10.47, 33.44], [-5.88, 6.18, 33.37], [-11.74, 9.36, 33.32], [-9.62, 3.23, 33.28], [-8.81, 7.81, 31.81], [-12.73, 4.69, 31.73], [-9.48, 11.51, 31.7], [-8.01, 3.99, 31.63], [-13.3, 8.85, 31.51], [-7.65, 9.98, 31.51], [-11.8, 6.93, 31.38], [-5.81, 8.44, 31.31], [-7.08, 6.23, 31.29], [-11.0, 3.11, 31.21], [-10.19, 7.65, 29.71], [-3.58, 10.57, 29.7], [-13.91, 4.69, 29.65], [-11.9, 9.45, 29.54], [-10.42, 11.41, 29.52], [-9.35, 3.54, 29.52], [-5.62, 6.05, 29.44], [-8.76, 9.6, 29.32], [-8.69, 5.86, 29.32], [-4.6, 8.34, 29.26], [-11.07, 3.08, 27.73], [-13.32, 8.58, 27.75], [-11.48, 6.9, 27.75], [-6.36, 8.13, 27.47], [-12.79, 4.77, 27.5], [-7.22, 5.79, 27.34], [-8.12, 3.55, 27.4], [-9.62, 11.72, 27.25], [-7.77, 10.01, 27.1], [-14.45, 6.52, 27.21], [-9.9, 3.38, 25.74], [-5.31, 5.86, 26.03], [-12.43, 9.05, 25.52], [-8.92, 5.62, 25.49], [-10.69, 7.11, 25.52], [-4.92, 8.09, 25.66], [-9.39, 9.24, 25.48], [-11.83, 4.87, 25.37], [-5.96, 10.11, 25.42], [-11.09, 10.94, 25.56]], "largest_force_eV_per_A": 0.019}, "run_times": ["structure search with the learned potential PET-MAD and D3 (308 atoms): 513 s on 16 vCPUs (AMD EPYC).", "r²SCAN+rVV10 potentials and edges of a bulk crystal in our DFT code, 2 runs (2 to 40 atoms): 5 to 14 s each on 16 vCPUs (AMD EPYC).", "HSE06 band edges of a bulk crystal in our DFT code (2 atoms): 8 s on 16 vCPUs (AMD EPYC).", "HSE06 band edges of a bulk crystal in our DFT code (40 atoms): 18 s on 60 vCPUs (AMD EPYC).", "r²SCAN+rVV10 relaxation of a slab in our DFT code, 2 runs (308 atoms): 1,390 to 1,508 s each on 60 vCPUs (Intel Xeon).", "r²SCAN+rVV10 single point of a slab in our DFT code, 2 runs (308 atoms): 297 to 360 s each on 60 vCPUs (Intel Xeon).", "r²SCAN+rVV10 relaxation of a slab in our DFT code, 3 runs (108 to 200 atoms): 207 to 802 s each on 16 vCPUs (Intel Xeon).", "r²SCAN+rVV10 single point of a slab in our DFT code, 3 runs (108 to 200 atoms): 65 to 425 s each on 16 vCPUs (Intel Xeon)."]}